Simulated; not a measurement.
{"property": "local vibrational modes of a defect", "host": "monoclinic HfO₂", "formula": "HfO2", "defect": "N on a site of O paired with Ti on a site of Hf", "symbol": "N_O–Ti_Hf", "charge": "+2", "space_group_of_the_host": "P2_1/c", "series": ["Local modes of N on a site of O paired with another defect, in monoclinic HfO₂", "Local modes of N_O–Ti_Hf in monoclinic HfO₂, by charge", "Local modes of N_O–Ti_Hf(+2) across hosts"], "method": "Every value is calculated by DFT, and not measured, in the plane-wave PAW program VASP 6.6.1, and is in the meta-GGA r²SCAN unless it's under another method's name. The cell has 96 sites, on the lattice of r²SCAN in our DFT code, with one mean-value k-point, a cutoff of 500 eV and the PAW files Hf_sv_GW, N_GW_new, O_GW_new and Ti_sv_GW. Its charge has a uniform background, and its forces no correction for that. Each run began with a rough one in PBEsol, from neutral atoms, whose mismatch in charge can set off a BRMIX warning there. The form and spin that it starts from were the lowest at this charge in HSE06, in a search of many sites, shapes and spins in our DFT code, on an earlier build, in which this charge is stable for some Fermi levels. That leaves out states whose carrier spreads into the host's bands. Such a search misses a lower form in about 4% of cases. r²SCAN relaxed that start, and moved the light atom (N#1) by ±0.02 Å along three axes. The other force constants began as the perfect supercell's in r²SCAN, with guessed springs for new bonds. Those that a local mode needs were then calculated, by further moves along it, until at least 95% of it lay along calculated moves. That analysis is by our own code. To compare methods, the screened hybrid HSE06 and the GGAs PBEsol and RPBE were each set to relax the defect in that cell, and to move it there along the highest of those modes, up to three (only the highest of a degenerate set), allowing for a small change in their shape. All keep that one lattice. Each method's own would change its values. There is no dispersion term, spin–orbit coupling, temperature or zero-point expansion of the lattice.", "lab_check": "For modes of heavier atoms, r²SCAN passed a check against 45 measured lines in semiconductors, with none in an oxide. It found no mode for one. Its harmonic values of the rest were 2.0% off on average and 9% at worst, and its changes between defects in one host were 8% off, with the right sign in 269 of the 270 that were over 3%. HSE06 was about 2% off, and PBEsol and RPBE 3 to 4% too low. Over both H and heavier atoms, 45 isotope shifts were 4.6% off. Most of the measured lines were read in abstracts, reviews and tables, and no mode in a gap of the host's bands was among them.", "known_error": "In 95 defects in oxides, nitrides and other crystals with wide gaps, a cell of about twice this size changed local modes by 0.5% on average and 2.6% at most, but for one that relaxed otherwise. A 2×2×2 k-mesh changed those of about 120 defects by 0.2% on average and 3% at most. Harder PAW files at 950 eV changed 115 defects' modes by 0.5% on average and 7% at most. Moving every atom changed three defects' by at most 0.2%. A mode near a band's edge can count as local in one cell and not in another, and one can be missed if it's weakly localised, above all in a gap, or if it lies mostly on a displaced neighbour. Under 1,000 cm⁻¹ HSE06's values, which come from its forces, are now and then rough. ", "definitions": "A local mode here lies outside the perfect crystal's phonon bands (over 1% above their top, or in a gap and 2.5% clear of them), and has at least 30% of its kinetic energy on the light atoms and their neighbours. The defect's other atoms may have modes of their own, which are given apart, and only where they were calculated and lie over 2% above the bands. The point group is that of the atoms within about 3 Å of the defect, to 0.05 Å. Modes that it makes degenerate are given as one, at their mean, since the cell's shape and its k-points can split them, and can lower the point group too. Wavenumbers are harmonic unless they're called anharmonic, and are for each element's commonest isotope. Whether a mode shows in infrared absorption or Raman scattering isn't calculated. A light atom's force constants and own wavenumbers are with every other atom held, along its three principal axes, and aren't lines of a spectrum. Its quartiles are those of the wavenumbers among which its kinetic energy along that axis is shared once all atoms move. Inside the host's bands these are rough, since they rest mostly on the perfect crystal's force constants, and are no sharp lines. A small v is a vacancy.", "structure_in_r²SCAN": {"shape": "One N lies 0.89 Å from a 3-fold site of O, with 1 O at 1.38 Å, 1 Ti at 2.02 Å and 1 Hf at 2.33 Å. One Ti lies on a 7-fold site of Hf, with 6 O at 1.93 to 2.27 Å and 1 N at 2.02 Å. Those two atoms are 2.02 Å apart.", "point_group": "C1", "atoms_Å": {"N#1": "0.000 0.000 0.000", "O#2": "-0.113 0.332 1.335", "Ti#3": "-1.252 1.573 -0.186", "Hf#4": "1.881 -1.271 -0.521"}, "largest_force_left_eV/Å": 0.004}, "electrons_in_r²SCAN": {"net_spin_μB": 1, "moments_in_the_atoms'_spheres_μB": {"N#1": 0.6, "O#2": 0.09}, "least_gap_within_one_spin_at_the_k_point_eV": 2.02, "energies_of_other_net_spins_above_it_unrelaxed_eV": {"3 μB": 3.13}}, "top_of_the_host's_phonon_bands_in_r²SCAN": "820 cm⁻¹, from the force constants of a perfect cell of 144 sites. Those lack the long-range field of the longest longitudinal optical waves, which may lie higher, or in a gap. Without that field a gap among the optical bands can also close, and a mode in it then isn't listed.", "local_modes": [{"r²SCAN_wavenumber_cm⁻¹": 991, "degeneracy": 1, "lies": "21% above the host's phonon bands", "motion": "It mainly stretches O#2–N#1.", "shares_of_its_kinetic_energy": {"N#1": 0.54, "O#2": 0.45}, "moves_for_a_longest_of_1": {"N#1": "0.11 -0.32 -0.94", "O#2": "-0.05 0.18 0.83"}, "changes_of_bonds_with_those_moves": {"N#1–O#2": 1.85, "N#1–Ti#3": 0.23, "N#1–Hf#4": -0.47}, "isotopes_in_r²SCAN": [{"change": "¹⁵N in place of ¹⁴N at N#1", "wavenumber_cm⁻¹": 973, "shift_cm⁻¹": -17.8}, {"change": "¹⁸O in place of ¹⁶O at O#2", "wavenumber_cm⁻¹": 966, "shift_cm⁻¹": -24.7}], "by_method_cm⁻¹": {"r²SCAN": 991, "HSE06": 1064, "PBEsol": 1011, "RPBE": 979}, "methods'_range_as_%_of_their_mean": 8.4}], "light_atoms_in_r²SCAN": [{"atom": "N#1", "neighbours_Å": {"O#2": 1.38, "Ti#3": 2.019, "Hf#4": 2.329}, "principal_axes": [{"axis": "-0.16 0.40 0.90", "force_constant_eV/Å²": 29.6, "own_wavenumber_cm⁻¹": 759, "quartiles_cm⁻¹": [250, 990, 990]}, {"axis": "-0.72 0.57 -0.38", "force_constant_eV/Å²": 16.3, "own_wavenumber_cm⁻¹": 563, "quartiles_cm⁻¹": [480, 590, 650]}, {"axis": "0.67 0.71 -0.20", "force_constant_eV/Å²": 7.05, "own_wavenumber_cm⁻¹": 370, "quartiles_cm⁻¹": [290, 360, 420]}]}], "bonds_by_method_Å": {"N#1–O#2": {"r²SCAN": 1.38, "HSE06": 1.361, "PBEsol": 1.369, "RPBE": 1.385}}, "host_crystal": {"primitive_cell_Å": ["5.1136 0.0000 -0.0068", "0.0000 5.1816 0.0000", "-0.8647 0.0000 5.2237"], "supercell_matrices": {"96 sites": [[0, 0, -2], [2, 0, 1], [-1, -2, 0]]}}, "run_times": ["r²SCAN relaxation, force constants and local modes, in VASP, in the small cell (96 atoms): 2,841 s on 32 vCPUs (AMD EPYC).", "HSE06 relaxation and displacements, in VASP, in the small cell (96 atoms): 9,408 s on 32 vCPUs (AMD EPYC).", "PBEsol relaxation and displacements, in VASP, in the small cell (96 atoms): 745 s on 32 vCPUs (Intel Xeon).", "RPBE relaxation and displacements, in VASP, in the small cell (96 atoms): 1,007 s on 32 vCPUs (AMD EPYC).", "r²SCAN single point at another spin, in VASP, in the small cell (96 atoms): 221 s on 32 vCPUs (Intel Xeon)."]}